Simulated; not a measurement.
{"subject": "Diffusion of Si along the Σ11 (113)[1-10] symmetric tilt boundary of Cu (fcc)", "series": ["Solutes and the host's own atoms diffusing along the Σ11 (113)[1-10] symmetric tilt boundary of Cu (fcc), in which the moving element changes", "Diffusion of Si along grain boundaries of Cu (fcc), in which the boundary changes", "Diffusion of Si along the Σ11 (113)[1-10] symmetric tilt boundary of metals, in which the host changes"], "method": "Plane-wave PAW r²SCAN, at a cutoff of 450 eV, with no spin–orbit coupling, zero-point energy, tunnelling or entropy. The periodic cell has 176 sites and one defect, 9.8 Å from its images. Its size is fixed, as are the atoms at its second boundary, 12.0 Å away. The perfect crystal's cell has 108 sites, and meshes that are about as dense. A learned potential proposed the defect's forms and the hops between them, some of several atoms at once, within about 4.5 Å of the boundary. An optimiser of ours then relaxed on r²SCAN's forces the forms that might be lowest, and the forms and saddles of the lowest routes, aiming at 0.03 eV/Å, on 4 k-points and with a Gaussian smearing of 0.25 eV. Those runs had no spin. It passed by those of the host's hops that the potential, corrected by the case's DFT results, put about 0.3 eV or more under their route's top. Hops in which atoms pass from site to site in a ring round the cell were left out. Each relaxed hop was traced from end to end, in steps that move no atom by more than about 1 Å, so a short one may have no points but its ends and its top. No frequencies were calculated. Each energy is a single point on 30 k-points, with a search for lower electronic states, extrapolated from a smearing of 0.15 eV. There the program solves a few k-points and interpolates to the rest, and the search's trials take a coarser mesh. The other methods are such single points on r²SCAN's deciding structures, on 30 k-points, scaled to their own volume of Cu: PBEsol (360 eV, lengths × 0.9964) and RPBE (360 eV, lengths × 1.0269). Lengths, charges and moments are r²SCAN's. A route is a chain of hops that carries Si on without end, at least partly along the named direction, and its migration barrier is its highest point over that defect's lowest form. A guest and its vacancy or extra atom travel together, within about half the cell's width, so routes on which they part are left out. Each activation energy counts from the lowest state in its own cell, so where the boundary binds the mover it can have a higher one than the crystal and still carry more. An activation energy adds the cost of forming that defect from the lowest state of Si in the same cell, with the host's atoms taken from or given to the perfect crystal.", "known_errors": "In random cases without a gap, a second search, twice as hard and on another potential, changed the easiest direction's value by 0.03 eV on average (2% of the mean value), and by over 0.1 eV in 4 of 32, and the other direction's by 0.02 eV on average (1% of the mean value), and by over 0.1 eV in 3 of 32. In tests, mostly of metals' grain boundaries, a new search in a cell of about twice the area changed the easiest direction's value by 0.15 eV on average (8% of the mean value), and by over 0.1 eV in 7 of 12, and the other direction's by 0.13 eV on average (6% of the mean value), and by over 0.1 eV in 3 of 11. One ordered boundary or interface at 0 K isn't a real one, which is more disordered and has many routes.", "lab_check": "This sort missed its lab check, of activation energies in metals. Differences between guests in one metal were off by 0.41 eV, or 148% of their measured size. Differences between metals' self-diffusion were off by 0.50 eV, or 54% of their measured size. Most guests' measurements are of the triple product, which includes segregation, and were compared with the route's top over the guest in the perfect crystal. The median of three of our higher-energy boundaries stood for a polycrystal. Each was taken in its easiest direction, though a real polycrystal needs the harder ones too.", "clean_boundary": {"method": "r²SCAN", "crystal": "fcc", "sigma": 11, "disorientation_deg": 50.48, "energy_J_m2": 0.348, "excess_volume_A": 0.14, "work_of_separation_J_m2": 3.36, "roomiest_hole_radius_A": 1.92, "roomiest_hole_radius_in_the_bulk_A": 1.79, "repeat_in_coincidence_cells": 1, "found_by": "A search of 2,376 trials on interatomic potentials, ranked by the learned PET-MAD, varied the grains' slide, the boundary's number of atoms and its repeat, at the crystal's composition. r²SCAN relaxed the lowest candidates, and this is the lowest of those that ended soundly, or the simplest that ties with it."}, "in_the_perfect_crystal": [{"defect": "Si on a site", "searched": {"PET-MAD": {"starts": 5, "forms": 1}, "r²SCAN": {"forms": 1}}, "forms": [{"form": "A", "Si": {"neighbours_A": {"Cu": [2.52, 2.52, 2.52, 2.52, 2.52, 2.52, 2.52, 2.52, 2.52, 2.52, 2.52, 2.52]}, "next_atom_beyond_those_A": 3.6, "Voronoi_volume_A3": 11.3, "from_the_nearest_Cu_site_A": 0.0, "Bader_charge_e": 0.1}, "over_the_lowest_form_eV": {"r²SCAN": 0.0}}], "lowest_form_over_the_lowest_state_of_Si_here_eV": {"r²SCAN": 0.0, "PBEsol": 0.0, "RPBE": 0.0}}, {"defect": "Si in place of Cu, with one Cu vacancy", "searched": {"PET-MAD": {"starts": 20, "forms": 6, "paths": 10}, "r²SCAN": {"forms": 3, "paths": 2}}, "forms": [{"form": "A", "Si": {"neighbours_A": {"Cu": [2.48, 2.48, 2.48, 2.48, 2.51, 2.52, 2.52, 2.52, 2.52, 2.52, 2.53]}, "next_atom_beyond_those_A": 3.58, "Voronoi_volume_A3": 11.9, "from_the_nearest_Cu_site_A": 0.01, "Bader_charge_e": 0.11}, "emptiest_Cu_site_before_it_was_emptied": {"neighbours_A": {"Cu": [2.53, 2.53, 2.53, 2.53, 2.53, 2.53, 2.53, 2.53, 2.53, 2.53, 2.53, 2.53]}, "next_atom_beyond_those_A": 3.58, "Voronoi_volume_A3": 11.4}, "nearest_atom_to_that_site_now_A": 2.47, "Si_to_that_A": 2.52, "over_the_lowest_form_eV": {"r²SCAN": 0.0}}, {"form": "B", "Si": {"neighbours_A": {"Cu": [2.5, 2.5, 2.5, 2.5, 2.51, 2.51, 2.52, 2.52, 2.53, 2.53, 2.53, 2.53]}, "next_atom_beyond_those_A": 3.6, "Voronoi_volume_A3": 11.3, "from_the_nearest_Cu_site_A": 0.03, "Bader_charge_e": 0.09}, "emptiest_Cu_site_before_it_was_emptied": {"neighbours_A": {"Cu": [2.53, 2.53, 2.53, 2.53, 2.53, 2.53, 2.53, 2.53, 2.53, 2.53, 2.53, 2.53]}, "next_atom_beyond_those_A": 3.58, "Voronoi_volume_A3": 11.4}, "nearest_atom_to_that_site_now_A": 2.49, "Si_to_that_A": 3.54, "over_the_lowest_form_eV": {"r²SCAN": 0.04}}], "lowest_form_over_the_lowest_state_of_Si_here_eV": {"r²SCAN": 1.04, "PBEsol": 1.14, "RPBE": 0.91}, "main_hops": [{"hop": 1, "between_forms": ["A", "A"], "atoms_that_move_A": [["Cu", 2.42]], "Cu_at_the_top": {"neighbours_A": {"Si": [2.29], "Cu": [2.33, 2.35, 2.36, 2.67, 2.67, 2.76, 2.76]}, "next_atom_beyond_those_A": 3.26, "Voronoi_volume_A3": 14.3, "Bader_charge_e": 0.02}, "top_over_its_two_ends_eV": {"r²SCAN": [0.69, 0.69]}, "top_over_the_lowest_form_eV": {"r²SCAN": 0.69}}, {"hop": 2, "between_forms": ["A", "A"], "atoms_that_move_A": [["Si", 2.52]], "Si_at_the_top": {"neighbours_A": {"Cu": [2.28, 2.29, 2.29, 2.29, 2.72, 2.72, 2.72, 2.73]}, "next_atom_beyond_those_A": 3.33, "Voronoi_volume_A3": 14.1, "Bader_charge_e": 0.31}, "top_over_its_two_ends_eV": {"r²SCAN": [0.77, 0.77]}, "top_over_the_lowest_form_eV": {"r²SCAN": 0.77}}], "lowest_route_in_any_direction": {"hops_in_a_repeat": 4, "repeat_A": 2.53, "highest_hop": 2, "migration_barrier_eV": {"r²SCAN": 0.77, "PBEsol": 0.73, "RPBE": 0.65}}}, {"defect": "Si as an interstitial, or on a site beside an interstitial Cu atom", "not_calculated": "The learned potential put this defect's forms, and any routes that it found, over 1 eV above another's."}], "at_the_boundary": [{"defect": "Si on a site", "searched": {"PET-MAD": {"starts": 21, "forms": 5}, "r²SCAN": {"forms": 4}}, "forms": [{"form": "A", "Si": {"height_A": 1.22, "neighbours_A": {"Cu": [2.36, 2.46, 2.47, 2.47, 2.49, 2.49, 2.52, 2.52, 2.57, 2.59, 2.6]}, "next_atom_beyond_those_A": 3.52, "Voronoi_volume_A3": 11.6, "from_the_nearest_Cu_site_A": 0.04, "Bader_charge_e": 0.13}, "over_the_lowest_form_eV": {"r²SCAN": 0.0}}, {"form": "B", "Si": {"height_A": 2.19, "neighbours_A": {"Cu": [2.47, 2.49, 2.49, 2.52, 2.52, 2.54, 2.54, 2.54, 2.54, 2.55, 2.55, 2.56]}, "next_atom_beyond_those_A": 3.57, "Voronoi_volume_A3": 11.4, "from_the_nearest_Cu_site_A": 0.02, "Bader_charge_e": 0.09}, "over_the_lowest_form_eV": {"r²SCAN": 0.05}}, {"form": "C", "Si": {"height_A": 3.32, "neighbours_A": {"Cu": [2.49, 2.5, 2.5, 2.51, 2.51, 2.51, 2.51, 2.52, 2.52, 2.54, 2.54, 2.54]}, "next_atom_beyond_those_A": 3.57, "Voronoi_volume_A3": 11.3, "from_the_nearest_Cu_site_A": 0.01, "Bader_charge_e": 0.11}, "over_the_lowest_form_eV": {"r²SCAN": 0.08}}], "lowest_form_over_the_lowest_state_of_Si_here_eV": {"r²SCAN": 0.0, "PBEsol": 0.0, "RPBE": 0.0}}, {"defect": "Si in place of Cu, with one Cu vacancy", "searched": {"PET-MAD": {"starts": 142, "forms": 110, "paths": 152}, "r²SCAN": {"forms": 14, "paths": 11}}, "forms": [{"form": "A", "Si": {"height_A": 1.21, "neighbours_A": {"Cu": [2.34, 2.44, 2.46, 2.46, 2.48, 2.5, 2.53, 2.56, 2.57, 2.58]}, "next_atom_beyond_those_A": 3.41, "Voronoi_volume_A3": 12.5, "from_the_nearest_Cu_site_A": 0.03, "Bader_charge_e": 0.14}, "emptiest_Cu_site_before_it_was_emptied": {"height_A": 1.19, "neighbours_A": {"Cu": [2.39, 2.49, 2.51, 2.51, 2.51, 2.51, 2.53, 2.53, 2.57, 2.59, 2.59]}, "next_atom_beyond_those_A": 3.48, "Voronoi_volume_A3": 11.8}, "nearest_atom_to_that_site_now_A": 2.23, "Si_to_that_A": 2.52, "over_the_lowest_form_eV": {"r²SCAN": 0.0}}, {"form": "B", "Si": {"height_A": 0.01, "neighbours_A": {"Cu": [2.49, 2.51, 2.51, 2.51, 2.53, 2.53, 2.54, 2.54, 2.55, 2.56, 2.6]}, "next_atom_beyond_those_A": 3.61, "Voronoi_volume_A3": 12.2, "from_the_nearest_Cu_site_A": 0.03, "Bader_charge_e": 0.06}, "emptiest_Cu_site_before_it_was_emptied": {"height_A": 1.19, "neighbours_A": {"Cu": [2.39, 2.49, 2.51, 2.51, 2.51, 2.51, 2.53, 2.53, 2.57, 2.59, 2.59]}, "next_atom_beyond_those_A": 3.48, "Voronoi_volume_A3": 11.8}, "nearest_atom_to_that_site_now_A": 2.15, "Si_to_that_A": 2.61, "over_the_lowest_form_eV": {"r²SCAN": 0.03}}, {"form": "C", "Si": {"height_A": 1.2, "neighbours_A": {"Cu": [2.34, 2.45, 2.47, 2.47, 2.49, 2.51, 2.52, 2.53, 2.56, 2.57, 2.6]}, "next_atom_beyond_those_A": 3.52, "Voronoi_volume_A3": 11.5, "from_the_nearest_Cu_site_A": 0.06, "Bader_charge_e": 0.11}, "emptiest_Cu_site_before_it_was_emptied": {"height_A": 1.19, "neighbours_A": {"Cu": [2.39, 2.49, 2.51, 2.51, 2.51, 2.51, 2.53, 2.53, 2.57, 2.59, 2.59]}, "next_atom_beyond_those_A": 3.48, "Voronoi_volume_A3": 11.8}, "nearest_atom_to_that_site_now_A": 2.2, "Si_to_that_A": 3.44, "over_the_lowest_form_eV": {"r²SCAN": 0.04}}, {"form": "D", "Si": {"height_A": 0.0, "neighbours_A": {"Cu": [2.48, 2.5, 2.51, 2.52, 2.52, 2.52, 2.52, 2.53, 2.53, 2.55, 2.55]}, "next_atom_beyond_those_A": 3.63, "Voronoi_volume_A3": 12.1, "from_the_nearest_Cu_site_A": 0.09, "Bader_charge_e": 0.05}, "emptiest_Cu_site_before_it_was_emptied": {"height_A": 1.19, "neighbours_A": {"Cu": [2.39, 2.49, 2.51, 2.51, 2.51, 2.51, 2.53, 2.53, 2.57, 2.59, 2.59]}, "next_atom_beyond_those_A": 3.48, "Voronoi_volume_A3": 11.8}, "nearest_atom_to_that_site_now_A": 2.1, "Si_to_that_A": 2.64, "over_the_lowest_form_eV": {"r²SCAN": 0.05}}, {"form": "E", "Si": {"height_A": 2.2, "neighbours_A": {"Cu": [2.45, 2.47, 2.48, 2.51, 2.52, 2.53, 2.53, 2.53, 2.54, 2.54, 2.56]}, "next_atom_beyond_those_A": 3.56, "Voronoi_volume_A3": 12.0, "from_the_nearest_Cu_site_A": 0.02, "Bader_charge_e": 0.09}, "emptiest_Cu_site_before_it_was_emptied": {"height_A": 1.19, "neighbours_A": {"Cu": [2.39, 2.49, 2.51, 2.51, 2.51, 2.51, 2.53, 2.53, 2.57, 2.59, 2.59]}, "next_atom_beyond_those_A": 3.48, "Voronoi_volume_A3": 11.8}, "nearest_atom_to_that_site_now_A": 2.22, "Si_to_that_A": 2.5, "over_the_lowest_form_eV": {"r²SCAN": 0.06}}, {"form": "F", "Si": {"height_A": 1.22, "neighbours_A": {"Cu": [2.36, 2.47, 2.47, 2.47, 2.49, 2.5, 2.52, 2.53, 2.54, 2.57, 2.59]}, "next_atom_beyond_those_A": 3.51, "Voronoi_volume_A3": 11.6, "from_the_nearest_Cu_site_A": 0.04, "Bader_charge_e": 0.13}, "emptiest_Cu_site_before_it_was_emptied": {"height_A": 1.19, "neighbours_A": {"Cu": [2.39, 2.49, 2.51, 2.51, 2.51, 2.51, 2.53, 2.53, 2.57, 2.59, 2.59]}, "next_atom_beyond_those_A": 3.48, "Voronoi_volume_A3": 11.8}, "nearest_atom_to_that_site_now_A": 2.19, "Si_to_that_A": 4.36, "over_the_lowest_form_eV": {"r²SCAN": 0.13}}, {"form": "G", "Si": {"height_A": 1.12, "neighbours_A": {"Cu": [2.48, 2.5, 2.5, 2.51, 2.51, 2.51, 2.53, 2.53, 2.54, 2.54]}, "next_atom_beyond_those_A": 3.43, "Voronoi_volume_A3": 13.2, "from_the_nearest_Cu_site_A": 0.08, "Bader_charge_e": 0.11}, "emptiest_Cu_site_before_it_was_emptied": {"height_A": 1.19, "neighbours_A": {"Cu": [2.39, 2.49, 2.51, 2.51, 2.51, 2.51, 2.53, 2.53, 2.57, 2.59, 2.59]}, "next_atom_beyond_those_A": 3.48, "Voronoi_volume_A3": 11.8}, "nearest_atom_to_that_site_now_A": 2.32, "Si_to_that_A": 2.32, "over_the_lowest_form_eV": {"r²SCAN": 0.18}}, {"form": "H", "Si": {"height_A": 1.23, "neighbours_A": {"Cu": [2.36, 2.44, 2.45, 2.46, 2.46, 2.47, 2.52, 2.53, 2.57, 2.61]}, "next_atom_beyond_those_A": 3.49, "Voronoi_volume_A3": 12.2, "from_the_nearest_Cu_site_A": 0.06, "Bader_charge_e": 0.13}, "emptiest_Cu_site_before_it_was_emptied": {"height_A": 2.2, "neighbours_A": {"Cu": [2.49, 2.51, 2.51, 2.53, 2.53, 2.54, 2.54, 2.54, 2.54, 2.55, 2.57, 2.57]}, "next_atom_beyond_those_A": 3.55, "Voronoi_volume_A3": 11.5}, "nearest_atom_to_that_site_now_A": 2.4, "Si_to_that_A": 2.52, "over_the_lowest_form_eV": {"r²SCAN": 0.2}}, {"form": "I", "Si": {"height_A": 1.24, "neighbours_A": {"Cu": [2.36, 2.43, 2.43, 2.51, 2.51, 2.51, 2.51, 2.53, 2.54, 2.6]}, "next_atom_beyond_those_A": 3.51, "Voronoi_volume_A3": 12.5, "from_the_nearest_Cu_site_A": 0.08, "Bader_charge_e": 0.13}, "emptiest_Cu_site_before_it_was_emptied": {"height_A": 2.2, "neighbours_A": {"Cu": [2.49, 2.51, 2.51, 2.53, 2.53, 2.54, 2.54, 2.54, 2.54, 2.55, 2.57, 2.57]}, "next_atom_beyond_those_A": 3.55, "Voronoi_volume_A3": 11.5}, "nearest_atom_to_that_site_now_A": 2.42, "Si_to_that_A": 2.42, "over_the_lowest_form_eV": {"r²SCAN": 0.2}}], "lowest_form_over_the_lowest_state_of_Si_here_eV": {"r²SCAN": 0.88, "PBEsol": 0.98, "RPBE": 0.76}, "main_hops": [{"hop": 1, "between_forms": ["A", "A"], "atoms_that_move_A": [["Si", 2.5]], "Si_at_the_top": {"height_A": 0.97, "neighbours_A": {"Cu": [2.31, 2.34, 2.35, 2.4, 2.41, 2.68, 2.68, 2.81, 2.81]}, "next_atom_beyond_those_A": 3.38, "Voronoi_volume_A3": 13.8, "Bader_charge_e": 0.22}, "top_over_its_two_ends_eV": {"r²SCAN": [0.33, 0.33]}, "top_over_the_lowest_form_eV": {"r²SCAN": 0.33}}, {"hop": 2, "between_forms": ["A", "C"], "atoms_that_move_A": [["Cu", 2.03]], "Cu_at_the_top": {"height_A": 0.01, "neighbours_A": {"Cu": [2.37, 2.48, 2.49, 2.69, 2.71, 2.77, 3.01, 3.02], "Si": [2.78]}, "next_atom_beyond_those_A": 3.04, "Voronoi_volume_A3": 15.3, "Bader_charge_e": 0.16}, "top_over_its_two_ends_eV": {"r²SCAN": [0.34, 0.3]}, "top_over_the_lowest_form_eV": {"r²SCAN": 0.34}}, {"hop": 3, "between_forms": ["G", "C"], "atoms_that_move_A": [["Cu", 2.51]], "Cu_at_the_top": {"height_A": 1.0, "neighbours_A": {"Cu": [2.37, 2.39, 2.4, 2.41, 2.61, 2.68, 2.76, 2.94], "Si": [2.53]}, "next_atom_beyond_those_A": 3.12, "Voronoi_volume_A3": 14.0, "Bader_charge_e": 0.05}, "top_over_its_two_ends_eV": {"r²SCAN": [0.25, 0.39]}, "top_over_the_lowest_form_eV": {"r²SCAN": 0.43}}, {"hop": 4, "between_forms": ["one that isn't listed", "one that isn't listed"], "atoms_that_move_A": [["Cu", 2.38]], "Cu_at_the_top": {"height_A": 1.6, "neighbours_A": {"Cu": [2.36, 2.36, 2.36, 2.37, 2.64, 2.68, 2.74, 2.75], "Si": [2.76]}, "next_atom_beyond_those_A": 3.28, "Voronoi_volume_A3": 14.1, "Bader_charge_e": 0.07}, "top_over_the_lowest_form_eV": {"r²SCAN": 0.73}}, {"hop": 5, "between_forms": ["F", "one that isn't listed"], "atoms_that_move_A": [["Cu", 2.41]], "Cu_at_the_top": {"height_A": 1.63, "neighbours_A": {"Cu": [2.35, 2.35, 2.36, 2.37, 2.64, 2.77, 2.82, 2.82]}, "next_atom_beyond_those_A": 3.19, "Voronoi_volume_A3": 14.5, "Bader_charge_e": 0.07}, "top_over_the_lowest_form_eV": {"r²SCAN": 0.8}}, {"hop": 6, "between_forms": ["H", "E"], "atoms_that_move_A": [["Si", 2.51]], "Si_at_the_top": {"height_A": 1.62, "neighbours_A": {"Cu": [2.29, 2.3, 2.3, 2.31]}, "next_atom_beyond_those_A": 2.63, "Voronoi_volume_A3": 14.2, "Bader_charge_e": 0.27}, "top_over_its_two_ends_eV": {"r²SCAN": [0.62, 0.76]}, "top_over_the_lowest_form_eV": {"r²SCAN": 0.82}}, {"hop": 7, "between_forms": ["F", "I"], "atoms_that_move_A": [["Cu", 2.43]], "Cu_at_the_top": {"height_A": 1.67, "neighbours_A": {"Cu": [2.35, 2.35, 2.35, 2.37, 2.65, 2.74, 2.81, 2.84]}, "next_atom_beyond_those_A": 3.21, "Voronoi_volume_A3": 14.5, "Bader_charge_e": 0.08}, "top_over_its_two_ends_eV": {"r²SCAN": [0.7, 0.63]}, "top_over_the_lowest_form_eV": {"r²SCAN": 0.83}}], "lowest_route_along_[1-10]": {"hops_in_a_repeat": 5, "repeat_A": {"[1-10]": 2.53, "[33-2]": 0.0}, "highest_hop": 3, "migration_barrier_eV": {"r²SCAN": 0.43, "PBEsol": 0.42, "RPBE": 0.39}}, "lowest_route_along_[33-2]": {"hops_in_a_repeat": 9, "repeat_A": {"[1-10]": 1.26, "[33-2]": 4.19}, "highest_hop": 7, "migration_barrier_eV": {"r²SCAN": 0.83, "PBEsol": 0.81, "RPBE": 0.7}}}, {"defect": "Si as an interstitial, or on a site beside an interstitial Cu atom", "searched": {"PET-MAD": {"starts": 126, "forms": 23, "paths": 262}, "r²SCAN": {"forms": 5, "paths": 5}}, "forms": [{"form": "A", "Si": {"height_A": 0.0, "neighbours_A": {"Cu": [2.2, 2.2, 2.2, 2.2, 2.21, 2.21, 2.42, 2.42, 2.68]}, "next_atom_beyond_those_A": 3.55, "Voronoi_volume_A3": 9.3, "from_the_nearest_Cu_site_A": 1.91, "Bader_charge_e": 0.49}, "over_the_lowest_form_eV": {"r²SCAN": 0.0}}, {"form": "B", "Si": {"height_A": 0.0, "neighbours_A": {"Cu": [2.17, 2.31, 2.31, 2.42, 2.42, 2.42, 2.59, 2.59, 2.74, 2.74, 2.84]}, "next_atom_beyond_those_A": 3.27, "Voronoi_volume_A3": 11.3, "from_the_nearest_Cu_site_A": 0.48, "Bader_charge_e": 0.35}, "Cu_atom_farthest_off_a_site": {"height_A": 0.0, "neighbours_A": {"Si": [2.17], "Cu": [2.22, 2.22, 2.26, 2.28, 2.28, 2.43, 2.43, 2.81]}, "next_atom_beyond_those_A": 3.34, "Voronoi_volume_A3": 9.8, "from_the_nearest_Cu_site_A": 1.71}, "Si_to_that_A": 2.17, "host_atoms_well_off_their_sites": 1, "over_the_lowest_form_eV": {"r²SCAN": 0.5}}, {"form": "C", "Si": {"height_A": 1.25, "neighbours_A": {"Cu": [2.31, 2.35, 2.39, 2.46, 2.46, 2.47, 2.51, 2.56, 2.57, 2.58, 2.73]}, "next_atom_beyond_those_A": 3.45, "Voronoi_volume_A3": 11.2, "from_the_nearest_Cu_site_A": 0.09, "Bader_charge_e": 0.19}, "Cu_atom_farthest_off_a_site": {"height_A": 0.07, "neighbours_A": {"Cu": [2.22, 2.23, 2.24, 2.24, 2.24, 2.24, 2.41, 2.49, 2.69]}, "next_atom_beyond_those_A": 3.46, "Voronoi_volume_A3": 9.7, "from_the_nearest_Cu_site_A": 1.88}, "Si_to_that_A": 4.11, "host_atoms_well_off_their_sites": 1, "over_the_lowest_form_eV": {"r²SCAN": 0.58}}, {"form": "D", "Si": {"height_A": 1.24, "neighbours_A": {"Cu": [2.42, 2.46, 2.47, 2.47, 2.47, 2.49, 2.49, 2.51, 2.53, 2.58, 2.59]}, "next_atom_beyond_those_A": 3.5, "Voronoi_volume_A3": 11.6, "from_the_nearest_Cu_site_A": 0.1, "Bader_charge_e": 0.14}, "Cu_atom_farthest_off_a_site": {"height_A": 0.01, "neighbours_A": {"Cu": [2.22, 2.22, 2.22, 2.23, 2.24, 2.25, 2.44, 2.46, 2.7]}, "next_atom_beyond_those_A": 3.52, "Voronoi_volume_A3": 9.6, "from_the_nearest_Cu_site_A": 1.89}, "Si_to_that_A": 3.66, "host_atoms_well_off_their_sites": 1, "over_the_lowest_form_eV": {"r²SCAN": 0.62}}], "lowest_form_over_the_lowest_state_of_Si_here_eV": {"r²SCAN": 1.41, "PBEsol": 1.5, "RPBE": 1.12}, "main_hops": [{"hop": 1, "between_forms": ["C", "A"], "atoms_that_move_A": [["Cu", 2.04], ["Si", 1.91], ["Cu", 1.85]], "Si_at_the_top": {"height_A": 0.84, "neighbours_A": {"Cu": [2.16, 2.18, 2.27, 2.28, 2.3, 2.55, 2.66, 2.66, 2.69, 2.78]}, "next_atom_beyond_those_A": 3.1, "Voronoi_volume_A3": 10.8, "Bader_charge_e": 0.49}, "top_over_its_two_ends_eV": {"r²SCAN": [0.35, 0.93]}, "top_over_the_lowest_form_eV": {"r²SCAN": 0.93}}, {"hop": 2, "between_forms": ["D", "C"], "atoms_that_move_A": [["Cu", 2.08], ["Cu", 1.84], ["Cu", 1.82]], "Cu_at_the_top": {"height_A": 0.73, "neighbours_A": {"Si": [2.18], "Cu": [2.21, 2.22, 2.35, 2.41, 2.47, 2.49, 2.59, 2.59]}, "next_atom_beyond_those_A": 3.2, "Voronoi_volume_A3": 10.8, "Bader_charge_e": -0.23}, "top_over_its_two_ends_eV": {"r²SCAN": [0.34, 0.38]}, "top_over_the_lowest_form_eV": {"r²SCAN": 0.96}}, {"hop": 3, "between_forms": ["A", "B"], "atoms_that_move_A": [["Si", 2.23], ["Cu", 1.87]], "Si_at_the_top": {"height_A": 0.0, "neighbours_A": {"Cu": [2.11, 2.14, 2.35, 2.36, 2.36, 2.36, 2.51, 2.51]}, "next_atom_beyond_those_A": 2.89, "Voronoi_volume_A3": 11.1, "Bader_charge_e": 0.51}, "top_over_its_two_ends_eV": {"r²SCAN": [1.24, 0.74]}, "top_over_the_lowest_form_eV": {"r²SCAN": 1.24}}], "lowest_route_along_[1-10]": {"hops_in_a_repeat": 4, "repeat_A": {"[1-10]": 2.53, "[33-2]": 0.0}, "highest_hop": 2, "migration_barrier_eV": {"r²SCAN": 0.96, "PBEsol": 0.97, "RPBE": 0.9}}, "lowest_route_along_[33-2]": {"hops_in_a_repeat": 3, "repeat_A": {"[1-10]": 1.26, "[33-2]": 4.19}, "highest_hop": 3, "migration_barrier_eV": {"r²SCAN": 1.24, "PBEsol": 1.26, "RPBE": 1.12}}}], "result": {"in the perfect crystal": {"carried_in_r²SCAN_by": "Si in place of Cu, with one Cu vacancy", "activation_energy_eV": {"r²SCAN": 1.82, "PBEsol": 1.87, "RPBE": 1.56}}, "along [1-10]": {"carried_in_r²SCAN_by": "Si in place of Cu, with one Cu vacancy", "activation_energy_eV": {"r²SCAN": 1.31, "PBEsol": 1.4, "RPBE": 1.15}}, "along [33-2]": {"carried_in_r²SCAN_by": "Si in place of Cu, with one Cu vacancy", "activation_energy_eV": {"r²SCAN": 1.71, "PBEsol": 1.79, "RPBE": 1.46}}, "segregation_energy_eV_negative_if_bound": {"r²SCAN": -0.07, "PBEsol": -0.09, "RPBE": -0.06}, "easiest_top_over_the_lowest_state_in_the_perfect_crystal_eV": {"r²SCAN": 1.24, "PBEsol": 1.32, "RPBE": 1.09}, "easiest_direction_less_the_perfect_crystal_eV": {"r²SCAN": -0.5, "PBEsol": -0.46, "RPBE": -0.41}, "agreement": "The methods agree on the sign. In r²SCAN, PBEsol and RPBE the activation energy is lower along the boundary. They span 0.09 eV, or 18% of the largest.", "with_the_segregation_energy_counted": {"about": "That difference plus the segregation energy is the change in the activation energy of the flux of Si, while it's dilute and in equilibrium with the perfect crystal. A strongly bound one soon fills its sites, and then gains less.", "easiest_direction_less_the_perfect_crystal_eV": {"r²SCAN": -0.58, "PBEsol": -0.55, "RPBE": -0.47}, "agreement": "The methods agree on the sign. In r²SCAN, PBEsol and RPBE that flux has a lower activation energy along the boundary. They span 0.11 eV, or 19% of the largest."}, "log10_rates": {"about": "The common logarithm of (kT/h) exp(−E/kT), per second, with that activation energy as E. The prefactor is assumed, and entropies and correlation are left out, so it may be off by a few powers of ten.", "at_100_C": {"easiest direction": {"r²SCAN": -4.8, "PBEsol": -6.0, "RPBE": -2.6, "spread": 3.4}, "perfect crystal": {"r²SCAN": -11.7, "PBEsol": -12.4, "RPBE": -8.2, "spread": 4.2}}, "at_400_C": {"easiest direction": {"r²SCAN": 3.3, "PBEsol": 2.7, "RPBE": 4.5, "spread": 1.8}, "perfect crystal": {"r²SCAN": -0.5, "PBEsol": -0.9, "RPBE": 1.5, "spread": 2.4}}}}, "structures": {"of": "Si in place of Cu, with one Cu vacancy, at the boundary, relaxed in r²SCAN", "cell_A": [[5.0567, -8.3857, 0.0], [5.0567, 8.3857, 0.0], [0.0, 0.0, 24.0057]], "boundary_at_z_A": 12.0, "symbols": "Cu Cu Cu Cu Cu Cu Cu Cu Cu Cu Cu Cu Cu Cu Cu Cu Cu Cu Cu Cu Cu Cu Cu Cu Cu Cu Cu Cu Cu Cu Cu Cu Cu Cu Cu Cu Cu Cu Cu Cu Cu Cu Cu Cu Cu Cu Cu Cu Cu Cu Cu Cu Cu Cu Cu Cu Cu Cu Cu Cu Cu Cu Cu Cu Cu Cu Cu Cu Cu Cu Cu Cu Cu Cu Cu Cu Cu Cu Cu Cu Cu Cu Cu Cu Cu Cu Cu Cu Cu Cu Cu Cu Cu Cu Cu Cu Cu Cu Cu Cu Cu Cu Cu Cu Cu Cu Cu Cu Cu Cu Cu Cu Cu Cu Cu Cu Cu Cu Cu Cu Cu Cu Cu Cu Cu Cu Cu Cu Cu Cu Cu Cu Cu Cu Cu Cu Cu Cu Cu Cu Cu Cu Cu Cu Cu Cu Cu Cu Cu Cu Cu Cu Cu Cu Cu Cu Cu Cu Cu Cu Cu Cu Cu Cu Cu Cu Cu Cu Cu Cu Cu Cu Cu Cu Si", "lowest_form_A": [[3.16, 2.12, 0.0], [1.9, 0.2, 1.2], [1.9, 0.2, 22.81], [5.69, 2.12, 0.0], [4.42, 0.2, 1.2], [4.42, 0.2, 22.81], [6.95, 6.31, 0.0], [5.69, 4.39, 1.2], [5.69, 4.39, 22.81], [6.95, -2.08, 0.0], [5.69, -4.0, 1.2], [5.69, -4.0, 22.81], [8.22, 2.12, 0.0], [6.95, 0.2, 1.2], [6.95, 0.2, 22.81], [9.48, 6.31, 0.0], [8.22, 4.39, 1.2], [8.22, 4.39, 22.81], [9.48, -2.08, 0.0], [8.22, -4.0, 1.2], [8.22, -4.0, 22.81], [10.75, 2.12, 0.0], [9.48, 0.2, 1.2], [9.48, 0.2, 22.81], [1.9, 2.47, 2.21], [0.64, 0.57, 3.33], [3.17, 2.85, 4.38], [1.9, 0.94, 5.48], [1.91, 3.22, 6.55], [0.64, 1.32, 7.64], [3.18, 3.61, 8.74], [1.92, 1.72, 9.81], [0.64, 2.07, 12.0], [1.93, 3.98, 13.13], [1.92, 1.72, 14.2], [3.19, 3.62, 15.27], [0.65, 1.33, 16.37], [1.92, 3.24, 17.46], [1.91, 0.95, 18.52], [3.17, 2.85, 19.62], [0.64, 0.57, 20.68], [1.9, 2.47, 21.8], [4.43, 2.47, 2.21], [3.16, 0.57, 3.33], [5.69, 2.85, 4.39], [4.43, 0.95, 5.49], [4.43, 3.23, 6.56], [3.18, 1.33, 7.65], [5.68, 3.62, 8.72], [4.46, 1.73, 9.83], [3.18, 2.08, 11.98], [4.48, 4.0, 13.03], [4.45, 1.73, 14.16], [5.7, 3.62, 15.29], [3.18, 1.34, 16.36], [4.44, 3.24, 17.45], [4.43, 0.95, 18.52], [5.69, 2.85, 19.62], [3.16, 0.57, 20.67], [4.43, 2.47, 21.8], [5.69, 6.66, 2.2], [4.43, 4.76, 3.33], [6.96, 7.04, 4.38], [5.69, 5.14, 5.48], [5.7, 7.42, 6.53], [4.43, 5.51, 7.64], [6.96, 7.8, 8.68], [5.68, 5.88, 9.82], [5.71, 8.17, 10.8], [4.46, 6.31, 12.0], [5.72, 8.19, 13.2], [5.7, 5.9, 14.19], [6.97, 7.81, 15.32], [4.44, 5.53, 16.37], [5.7, 7.43, 17.47], [5.7, 5.14, 18.53], [6.96, 7.04, 19.63], [4.43, 4.76, 20.68], [5.69, 6.66, 21.8], [5.69, -1.72, 2.21], [4.43, -3.63, 3.33], [6.96, -1.35, 4.38], [5.69, -3.25, 5.48], [5.7, -0.96, 6.54], [4.43, -2.87, 7.64], [6.97, -0.59, 8.68], [5.7, -2.49, 9.81], [5.7, -0.21, 10.81], [4.43, -2.11, 12.02], [5.72, -0.22, 13.2], [5.72, -2.49, 14.21], [6.98, -0.58, 15.33], [4.44, -2.86, 16.37], [5.7, -0.96, 17.47], [5.7, -3.24, 18.53], [6.96, -1.34, 19.63], [4.43, -3.62, 20.67], [5.69, -1.72, 21.8], [6.95, 2.47, 2.21], [5.69, 0.57, 3.33], [8.22, 2.85, 4.38], [6.96, 0.95, 5.48], [6.96, 3.23, 6.54], [5.7, 1.34, 7.65], [8.21, 3.61, 8.69], [6.97, 1.71, 9.8], [6.92, 3.98, 10.82], [5.72, 2.04, 12.0], [6.99, 3.98, 13.19], [6.98, 1.71, 14.21], [8.24, 3.61, 15.33], [5.7, 1.34, 16.36], [6.96, 3.24, 17.46], [6.96, 0.95, 18.52], [8.22, 2.85, 19.62], [5.69, 0.57, 20.67], [6.95, 2.47, 21.8], [8.22, 6.66, 2.21], [6.96, 4.76, 3.33], [9.48, 7.04, 4.38], [8.22, 5.14, 5.48], [8.22, 7.42, 6.54], [6.95, 5.52, 7.64], [9.49, 7.8, 8.68], [8.22, 5.89, 9.81], [8.24, 8.18, 10.81], [6.97, 6.25, 12.0], [8.24, 8.19, 13.19], [8.24, 5.91, 14.21], [9.5, 7.82, 15.32], [6.96, 5.52, 16.37], [8.23, 7.43, 17.47], [8.23, 5.14, 18.52], [9.49, 7.04, 19.62], [6.96, 4.76, 20.68], [8.22, 6.66, 21.8], [8.22, -1.72, 2.21], [6.95, -3.63, 3.33], [9.48, -1.35, 4.38], [8.22, -3.25, 5.47], [8.23, -0.96, 6.53], [6.97, -2.87, 7.62], [9.49, -0.61, 8.69], [8.24, -2.54, 9.84], [8.23, -0.23, 10.8], [6.98, -2.16, 11.99], [8.23, -0.21, 13.2], [8.25, -2.5, 14.18], [9.5, -0.58, 15.32], [6.98, -2.86, 16.37], [8.23, -0.96, 17.47], [8.23, -3.24, 18.53], [9.49, -1.34, 19.63], [6.96, -3.62, 20.68], [8.22, -1.72, 21.8], [9.48, 2.47, 2.21], [8.22, 0.57, 3.33], [10.75, 2.85, 4.38], [9.49, 0.94, 5.48], [9.49, 3.23, 6.55], [8.23, 1.32, 7.64], [10.75, 3.6, 8.7], [9.48, 1.69, 9.8], [9.5, 3.98, 10.82], [8.24, 2.06, 12.0], [9.49, 3.99, 13.21], [9.5, 1.71, 14.2], [10.78, 3.61, 15.31], [8.24, 1.33, 16.37], [9.5, 3.24, 17.47], [9.49, 0.95, 18.53], [10.76, 2.85, 19.62], [8.22, 0.57, 20.68], [9.48, 2.47, 21.8], [1.91, 3.97, 10.79]], "top_of_the_easiest_route_A": [[3.16, 2.12, 0.0], [1.9, 0.2, 1.2], [1.9, 0.2, 22.81], [5.69, 2.12, 0.0], [4.42, 0.2, 1.2], [4.42, 0.2, 22.81], [6.95, 6.31, 0.0], [5.69, 4.39, 1.2], [5.69, 4.39, 22.81], [6.95, -2.08, 0.0], [5.69, -4.0, 1.2], [5.69, -4.0, 22.81], [8.22, 2.12, 0.0], [6.95, 0.2, 1.2], [6.95, 0.2, 22.81], [9.48, 6.31, 0.0], [8.22, 4.39, 1.2], [8.22, 4.39, 22.81], [9.48, -2.08, 0.0], [8.22, -4.0, 1.2], [8.22, -4.0, 22.81], [10.75, 2.12, 0.0], [9.48, 0.2, 1.2], [9.48, 0.2, 22.81], [1.9, 2.47, 2.21], [0.65, 0.56, 3.33], [3.18, 2.84, 4.38], [1.92, 0.93, 5.48], [1.94, 3.21, 6.55], [0.66, 1.3, 7.64], [3.21, 3.58, 8.73], [1.92, 1.68, 9.8], [0.67, 2.08, 12.01], [1.93, 1.8, 14.16], [3.14, 3.66, 15.36], [0.64, 1.37, 16.36], [1.88, 3.25, 17.48], [1.89, 0.96, 18.52], [3.15, 2.86, 19.64], [0.63, 0.58, 20.68], [1.89, 2.48, 21.8], [4.43, 2.47, 2.21], [3.18, 0.56, 3.33], [5.71, 2.84, 4.38], [4.45, 0.93, 5.48], [4.46, 3.21, 6.56], [3.2, 1.3, 7.64], [5.75, 3.59, 8.69], [4.49, 1.65, 9.78], [4.56, 3.93, 10.87], [3.19, 1.91, 11.92], [3.46, 4.03, 13.0], [4.42, 1.8, 14.14], [5.64, 3.64, 15.3], [3.16, 1.36, 16.35], [4.42, 3.25, 17.48], [4.41, 0.97, 18.53], [5.68, 2.86, 19.63], [3.15, 0.58, 20.68], [4.42, 2.47, 21.8], [5.7, 6.66, 2.2], [4.44, 4.75, 3.33], [6.98, 7.03, 4.38], [5.72, 5.12, 5.48], [5.72, 7.4, 6.54], [4.47, 5.5, 7.65], [7.0, 7.77, 8.68], [5.75, 5.87, 9.82], [5.73, 8.15, 10.82], [4.46, 6.25, 12.05], [5.71, 8.2, 13.21], [5.64, 5.9, 14.21], [6.95, 7.83, 15.32], [4.42, 5.55, 16.4], [5.69, 7.45, 17.48], [5.68, 5.16, 18.54], [6.95, 7.06, 19.63], [4.42, 4.77, 20.68], [5.68, 6.67, 21.8], [5.7, -1.73, 2.2], [4.44, -3.64, 3.33], [6.98, -1.36, 4.38], [5.72, -3.26, 5.48], [5.73, -0.98, 6.53], [4.48, -2.89, 7.64], [7.0, -0.62, 8.69], [5.77, -2.53, 9.84], [5.74, -0.26, 10.82], [4.45, -2.13, 12.03], [5.7, -0.22, 13.21], [5.68, -2.49, 14.22], [6.94, -0.54, 15.36], [4.41, -2.85, 16.37], [5.67, -0.94, 17.48], [5.67, -3.23, 18.54], [6.94, -1.33, 19.63], [4.42, -3.62, 20.68], [5.68, -1.72, 21.8], [6.96, 2.47, 2.21], [5.7, 0.56, 3.33], [8.24, 2.84, 4.38], [6.98, 0.93, 5.48], [6.99, 3.21, 6.54], [5.73, 1.3, 7.63], [8.28, 3.58, 8.68], [7.0, 1.68, 9.81], [7.06, 3.95, 10.82], [5.73, 2.02, 12.0], [6.83, 3.98, 13.18], [6.95, 1.72, 14.21], [8.18, 3.63, 15.31], [5.67, 1.36, 16.36], [6.94, 3.25, 17.46], [6.94, 0.97, 18.52], [8.21, 2.86, 19.62], [5.68, 0.58, 20.68], [6.95, 2.47, 21.8], [8.23, 6.66, 2.2], [6.97, 4.75, 3.33], [9.51, 7.03, 4.38], [8.25, 5.12, 5.48], [8.26, 7.4, 6.54], [7.0, 5.5, 7.64], [9.54, 7.76, 8.68], [8.29, 5.86, 9.8], [8.26, 8.11, 10.79], [6.98, 6.24, 12.01], [8.22, 8.18, 13.2], [8.19, 5.9, 14.2], [9.47, 7.83, 15.32], [6.93, 5.54, 16.36], [8.21, 7.44, 17.46], [8.21, 5.16, 18.52], [9.47, 7.06, 19.63], [6.95, 4.77, 20.68], [8.21, 6.67, 21.8], [8.23, -1.73, 2.2], [6.97, -3.64, 3.33], [9.51, -1.36, 4.38], [8.25, -3.26, 5.48], [8.26, -0.98, 6.54], [7.01, -2.88, 7.63], [9.52, -0.62, 8.7], [8.28, -2.55, 9.85], [8.25, -0.25, 10.82], [6.99, -2.25, 12.06], [8.22, -0.21, 13.21], [8.19, -2.4, 14.3], [9.49, -0.54, 15.35], [6.93, -2.84, 16.4], [8.21, -0.94, 17.48], [8.21, -3.23, 18.55], [9.48, -1.33, 19.63], [6.94, -3.62, 20.68], [8.21, -1.72, 21.8], [9.49, 2.47, 2.21], [8.23, 0.56, 3.33], [10.77, 2.84, 4.38], [9.51, 0.93, 5.48], [9.53, 3.21, 6.54], [8.25, 1.3, 7.64], [10.82, 3.59, 8.7], [9.5, 1.67, 9.81], [9.6, 3.96, 10.83], [8.25, 2.06, 12.02], [9.43, 3.99, 13.21], [9.5, 1.73, 14.2], [10.75, 3.64, 15.29], [8.22, 1.36, 16.38], [9.47, 3.25, 17.46], [9.48, 0.97, 18.52], [10.74, 2.86, 19.63], [8.21, 0.58, 20.67], [9.48, 2.47, 21.8], [2.01, 3.91, 10.93]]}, "run_times": ["search for forms and paths on the learned potential PET-MAD, 14 runs (107 to 177 atoms): 2 to 3,763 s each on 8 vCPUs (AMD EPYC, Intel Xeon).", "search for forms and paths on the learned potential PET-MAD, 2 runs (175 to 177 atoms): 622 to 3,072 s each on 16 vCPUs (Intel Xeon).", "force constants on the learned potential PET-MAD, from which DFT's optimiser starts, 36 runs (175 to 177 atoms): 47 to 206 s each on 8 vCPUs (AMD EPYC, Intel Xeon).", "r²SCAN relaxations of forms, paths and saddles in the DFT code, 37 runs (175 to 177 atoms): 90 to 541 s each on 16 vCPUs (AMD EPYC, AMD EPYC 9755, Intel Xeon, Intel Xeon 6975P-C).", "r²SCAN single point, with a search for lower electronic states, in the DFT code, 28 runs (108 to 177 atoms): 371 to 1,861 s each on 16 vCPUs (AMD EPYC, AMD EPYC 9755, Intel Xeon 6975P-C).", "PBEsol stresses of the perfect crystal, for its lattice, in the DFT code (1 atoms): 4 s on 16 vCPUs (AMD EPYC).", "PBEsol single point, with a search for lower electronic states, in the DFT code, 3 runs (176 atoms): 521 to 1,377 s each on 16 vCPUs (AMD EPYC, Intel Xeon 6975P-C, Intel Xeon Platinum 8488C).", "RPBE stresses of the perfect crystal, for its lattice, in the DFT code (1 atoms): 5 s on 16 vCPUs (AMD EPYC).", "RPBE single point, with a search for lower electronic states, in the DFT code, 3 runs (176 atoms): 469 to 795 s each on 16 vCPUs (AMD EPYC, AMD EPYC 9755).", "PBEsol single point, with a search for lower electronic states, in the DFT code, 9 runs (175 to 177 atoms): 25 to 37 s each on one H100.", "RPBE single point, with a search for lower electronic states, in the DFT code, 9 runs (175 to 177 atoms): 26 to 33 s each on one H100.", "r²SCAN relaxations of forms, paths and saddles in the DFT code, 5 runs (107 to 108 atoms): 242 to 568 s each on 8 vCPUs (AMD EPYC, Intel Xeon).", "r²SCAN single point, with a search for lower electronic states, in the DFT code, 5 runs (107 to 108 atoms): 30 to 44 s each on one H200.", "PBEsol single point, with a search for lower electronic states, in the DFT code, 5 runs (107 to 108 atoms): 311 to 605 s each on 8 vCPUs (AMD EPYC, Intel Xeon).", "RPBE single point, with a search for lower electronic states, in the DFT code, 5 runs (107 to 108 atoms): 339 to 707 s each on 8 vCPUs (AMD EPYC, Intel Xeon)."]}